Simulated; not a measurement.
{"formula": "ZrRu4Si2", "space_group": "Pnma", "property": "plasma frequency and Fermi velocity", "method": {"name": "r²SCAN", "program": "The DFT code and BoltzTraP2 26.3.1", "known_error": "In our tests on 28 metals, its plasma frequencies missed the measured ones by 13% in the median and were mostly too high, most of all in the magnets Fe and FeSn, at 1.7 and 2.6 times the measured."}, "notes": ["BoltzTraP2 interpolated the bands from 252 irreducible k-points. The sums over the Fermi surface are at 300 K, without spin–orbit coupling. The plasma frequency is Drude's, unscreened. All electrons are taken to have one mean free path λ, which isn't calculated. Correlations that make electrons heavier are left out."], "caution": "Some of these results are doubtful; see the notes after them.", "structure": {"cell": {"a": 16.249, "b": 4.095, "c": 6.029}, "sites": [["Zr", "4c", 0.1398, 0.25, -0.0002], ["Ru", "4c", 0.0703, 0.25, 0.5116], ["Ru", "4c", 0.3145, 0.25, 0.7816], ["Ru", "4c", 0.3136, 0.25, 0.2104], ["Ru", "4c", 0.4634, 0.25, 0.6465], ["Si", "4c", 0.2154, 0.25, 0.4978], ["Si", "4c", 0.4596, 0.25, 0.2483]], "relaxed_in": "r²SCAN", "starting_structure": "a guess, made by putting other elements into another crystal's structure, and relaxing or resizing it with learned potentials"}, "values": {"plasma_frequency_eV": 1.13, "rms_fermi_velocity_1e5_m_per_s": 1.76, "resistivity_times_mean_free_path_1e-16_ohm_m2": 75.7, "lowest_plasma_frequency_eV": 0.95, "highest_plasma_frequency_eV": 1.34, "resistivity_times_mean_free_path_along_best_axis_1e-16_ohm_m2": 56.0, "resistivity_times_mean_free_path_along_worst_axis_1e-16_ohm_m2": 102}, "ground_state": {"method": "r²SCAN", "program": "dft", "energy_above_hull_meV_per_atom": 0, "magnetic_order": "none"}, "notes_on_the_results": {"notes": ["The plasma frequency is 1.34 eV along b, 1.07 along a and 0.95 along c, with a root mean square of 1.13. On their own k-mesh, these sums have 0.23 states per eV and atom at the Fermi level.", "The resistivity times λ is 56.0 × 10⁻¹⁶ Ω m² along b, 83.8 along a and 102 along c, with a harmonic mean of 75.7.", "In this method it has few carriers, whose number rests on a slight overlap of the bands, so these figures are only rough.", "The remaining notes are on the crystal's structure and ground state.", "Learned potentials relaxed some other structures of this formula and put them higher, and DFT didn't calculate them, so one may still be lower."]}, "run_times": {"this_property": ["r²SCAN single point with band energies, 5 runs (28 atoms, 120 k-points): from 21 s (bands at 52 k-points) to 2.6 min (bands at 320 k-points) on 16 vCPUs (Intel Xeon), summing to 7.2 min.", "BoltzTraP2, band interpolation and Boltzmann transport, 3 runs (28 atoms, 12 bands): from 2 s (52 irreducible k-points) to 2 s (252 irreducible k-points) on 4 vCPUs (AMD EPYC), summing to 6 s.", "Together these used 1.9 vCPU-hours."]}}